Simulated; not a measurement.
{"film": "amorphous In–Ga–Sn oxide (In:Ga:Sn = 4:1:1)", "defect": "one H in an oxygen vacancy", "series": "Single H atoms in oxygen vacancies in amorphous In–Ga–Sn oxide (In:Ga:Sn = 4:1:1), from site to site", "method": "Plane-wave PAW DFT in our DFT code, at the one k-point (¼, ¼, ¼) and at the film's own fixed lattice. r²SCAN found the structures, with the middle of a smooth cutoff at 330 eV in the searches and then at 540 eV. HSE06, DD-PBE0 and HISS are single points at those structures, at 510 eV. DD-PBE0 has 1/ε∞ = 0.254 of exact exchange, by the film's calculated ε∞, and HISS is a double range-separated hybrid. An even number of electrons was relaxed without spin, and then tested for a lower magnetic state in r²SCAN, but in the hybrids only at saddles with a narrow gap. \"HSE06, relaxed\" is no single point, but has each structure converged again in HSE06. At each charge DFT relaxed starting structures about the site, and for a full shell that stayed there a learned potential proposed more. The lowest form at the site was taken, which needn't be the lowest in the cell. Where hops were searched, it then settled, step by step, into any lower minimum that it reaches with its electrons kept, either over less than 0.2 eV or, if that minimum is no hop away, by a way no higher than its lowest hop. Values are for the settled form unless they say otherwise. Only forms with the H on metal were searched, and a hydroxyl beside trapped electrons may lie lower, as one did by 1.1 eV in r²SCAN in a cell of amorphous SnO₂. Further electrons count as the defect's if a metal within 4.2 Å of the H has a good share of them, so their trap may be a new bond beside it. Some starts at −1 moved metals, an O or the H by 1 to 3 Å to make room for one, and how fast such a form arises is unknown. The learned potential followed up only the first round of those starts, and only where that gave a new or lower form. A hop moves an O or H by over 1.5 Å to another site, or changes what an H is bonded to. It keeps any trapped electrons at every minimum and saddle on its way, and in r²SCAN has a barrier back of at least 0.15 eV. Its barrier is r²SCAN's highest saddle over the start, with no zero-point energy or correction for images. Where it has several, those within 0.1 eV of that one were tested too, and some lower ones, as where its prefactor is large. Its rate adds the waiting time over any of them that lengthens the wait by a quarter or more in some method. An untested one may still be the slowest. A rate is along that one way, and counts no time in any minimum but the start. A hop's end may fall further. A single hop may be undone, so these aren't the activation energies of diffusion. Climbing-image nudged elastic bands (NEBs) ran towards the likeliest neighbouring minima. A saddle was sought at each hump, and any that converged was relaxed down both sides, until saddles, or NEBs with no hump, joined the two ends, or a few rounds had run. The lowest hops found are given, with each sort of end in turn. Rates are from harmonic transition-state theory with quantum modes and no thermal expansion, times Skodje and Truhlar's tunnelling factor for a parabolic barrier. A prefactor is one saddle's rate divided by exp(−barrier/kT), so it includes the zero-point energy, which the barrier leaves out. Every method's rate has r²SCAN's prefactor, in which any other mode within 15 cm⁻¹ of zero counts as 15. The modes are the whole cell's, at the lower cutoff. Structures and charges are r²SCAN's. A metal counts as bonded to O and to H within 2.65 and 2.45 Å for In, 2.35 and 2.2 Å for Ga and 2.6 and 2.35 Å for Sn. A bond to O is broken or made if it passes that by 0.15 Å on both sides. Coordinates are in Å from the O, the vacant site, the H or the middle of two H.", "film's_making": "The film is modelled by 6 cubic and periodic cells of 155 atoms, with no surface and no hydrogen of their own. They're fully oxidised (In at +3, Ga at +3, Sn at +4), so no cation dopes them, and they have no carriers. A learned potential cooled each from a melt, at 30 K/ps from 1,900 to 700 K, at no pressure. Its cations began mixed at random, and cells so small can't show whether they would separate. r²SCAN relaxed the cells to zero pressure, though a cube keeps a shear stress, mostly of 1 to 2 GPa, and aged them: it put a vacancy (neutral, and +2) or a proton at each O, or a hydride beside each metal atom, relaxed, undid that and relaxed again, and kept forms that were over 0.04 eV lower with no O–O or metal–metal bond. A wider search can still find lower ones. A sputtered or ALD film isn't made so, and its structure may differ.", "known_errors": "A random sample of defects was repeated, across some tens of amorphous oxides of In or Sn with various other cations. At the same structures, 55 r²SCAN barriers differed in VASP by 0.04 eV (root mean square; 5% of their mean). Against the RPA at the same structures, 227 barriers differed by 14% of their mean in r²SCAN, 8% in HSE06, 7% in DD-PBE0 and 18% in HISS (root mean squares). On average r²SCAN's were 7% lower, and HISS's 7% higher. The following tests are of the same methods in amorphous In–Ga–Zn oxides, and not in this film. At 34 sites r²SCAN's search was repeated with twice the effort and another seed. Of their 50 lowest barriers, 37 stayed within 0.05 eV. The rest moved by a median of 24%, and three several-fold, mostly as the defect began in another form. At the full cutoff and with opposite finite differences, 12 hops' r²SCAN prefactors moved by 0.08 of a decade (root mean square; 20%), but the harmonic approximation itself wasn't tested. Converged again in cells eight times as large, in r²SCAN at the lower cutoff, 61 barriers moved by 0.10 eV (root mean square; 12% of their mean), and most where the defect rearranges the film widely. Nine more had saddles whose filled level lay over r²SCAN's conduction edge or within 0.3 eV of it, and at least four of those ionised. Even with their electrons kept at the defect, the nine fell by 25% on average (17% in HSE06 at those structures), and two by over 75%.", "lab_check": "Nothing that this method gives for defects in this film has been checked against measurements. Against six measured amorphous oxides with Sn or Mg, HSE06's gaps were on average 31% too narrow, and HISS's and DD-PBE0's 12 and 15% off (root mean squares). What follows is of the same method in oxides of In, Ga and Zn alone. We found no measured barrier or rate that is known to be this defect's, so these values are unchecked. Models of films' anneals and transistors' drift that were built on like calculations have missed their tests against measurements.", "cell": {"atoms": "In40 Ga10 Sn10 O95", "side_Å": 12.67, "film's_density_g/cm³": 6.61}, "site": "cell 4, site 70 (In3), an O that was chosen at random, apart from its cell's others", "charges": [{"charge": "+1", "start": {"vacant_O_site_in_the_perfect_film": {"its_metals_(and_how_many_O_each_has)": "In at 2.10 Å (6 O), In at 2.12 Å (6 O), In at 2.20 Å (6 O)", "Bader_charge_e": -1.31, "electron's_potential_energy_over_the_mean_at_O_eV": 0.64}, "hydrogen_is": "H on metal", "hydrogen": [{"nearest_O_Å": 2.808, "its_metals": "In at 2.01 Å (5 O), In at 2.15 Å (5 O)", "Bader_charge_e": -0.51}]}, "search": "36 relaxations at neighbouring places, 7 NEBs and 9 saddles", "ionising": "It can give electrons to the conduction band, as it becomes a hydroxyl. In r²SCAN the lowest such way found has its top 1.61 eV over the start. That is only an upper bound, and has no rate, since the band lies well over its true edge at this k-point.", "hops": [{"hop": "from H on metal to a hydroxyl", "saddles_on_the_way": 1, "H_moves_Å": [4.04], "film's_change": {"furthest_move": "O by 0.68 Å", "move_over_0.5_Å": "1 O", "bonds_broken": "1 In–O"}, "saddle": {"its_unstable_mode_moves_most": "H", "hydrogen": [{"nearest_O_Å": 1.598, "its_metals": "In at 1.75 Å (4 O), In at 2.37 Å (5 O)", "Bader_charge_e": -0.12}], "atoms_within_3.5_Å_of_the_moving_H_xyz": "H 0.00 0.00 0.00; O -1.32 -0.14 -0.89; In 1.07 -0.83 1.10; In -0.06 1.01 -2.14; O -0.06 2.62 -0.81; O 1.00 0.98 2.43; In -0.96 -1.99 -1.91; O 1.56 -2.40 -0.62; In 0.12 2.67 1.35; O 0.56 -0.92 -2.81; In -3.08 0.56 -0.05; O 0.49 -2.61 1.98; O -2.04 2.28 1.44", "imaginary_wavenumber_cm⁻¹": 696}, "end": {"hydrogen_is": "a hydroxyl", "hydrogen": [{"nearest_O_Å": 0.984, "next_O_Å": 2.23, "between_those_O_Å": 3.21, "nearest_O's_metals": "In at 2.26 Å (6 O), In at 2.30 Å (6 O), In at 2.39 Å (5 O)", "Bader_charge_e": 0.61}], "trapped_electrons": {"of_the_highest_filled_level": "In with 5 O has 19% (and gains 0.58 e), In with 4 O has 7% (and gains 0.24 e), In with 5 O has 5% (and gains 0.16 e)", "closest_of_those_metals": "In–In at 3.45 Å, against 3.28 in the perfect film"}}, "end_over_the_start_eV": {"r²SCAN": 0.36, "HSE06": 0.3, "DD-PBE0": 0.34, "HISS": 0.57, "HSE06, relaxed": 0.29}, "barrier_eV": {"r²SCAN": 1.54, "HSE06": 1.44, "DD-PBE0": 1.45, "HISS": 1.46, "HSE06, relaxed": 1.42}, "barrier's_range_across_methods": {"eV": 0.13, "percent_of_their_mean": 9}, "zero-point_change_eV": 0.02, "rates": {"100 °C": {"prefactor_THz": 5.4, "log10_of_the_rate_per_second": {"r²SCAN": -8.1, "HSE06": -6.7, "DD-PBE0": -6.8, "HISS": -7.0, "HSE06, relaxed": -6.4}, "range_in_decades": 1.7, "H's_rate_over_D's": 1.4}, "250 °C": {"prefactor_THz": 6.0, "log10_of_the_rate_per_second": {"r²SCAN": -2.1, "HSE06": -1.1, "DD-PBE0": -1.2, "HISS": -1.3, "HSE06, relaxed": -0.9}, "range_in_decades": 1.2, "H's_rate_over_D's": 1.4}, "400 °C": {"prefactor_THz": 6.3, "log10_of_the_rate_per_second": {"r²SCAN": 1.2, "HSE06": 2.0, "DD-PBE0": 2.0, "HISS": 1.9, "HSE06, relaxed": 2.2}, "range_in_decades": 0.9, "H's_rate_over_D's": 1.3}}, "notes": ["At the end, in r²SCAN, the highest filled level lies over the conduction edge or within 0.3 eV of it, so in a larger cell the band may take its electrons."]}]}], "note_on_the_runs": "A run of rough relaxations has up to four, with the time of all and the steps of the longest.", "run_times": ["rough r²SCAN relaxations of a search, in our DFT code, 9 runs (155 atoms): 361 to 719 s each on 4 vCPUs (AMD EPYC, Intel Xeon).", "rough r²SCAN bands, with their saddles and descents, in our DFT code, 7 runs (155 atoms): 226 to 2,913 s each on 4 vCPUs (AMD EPYC, Intel Xeon).", "r²SCAN saddle search and single point, in our DFT code, 2 runs (155 atoms): 327 to 339 s each on 8 vCPUs (Intel Xeon).", "single points in HSE06, DD-PBE0, HISS, with the search for lower states, in our DFT code, 2 runs (155 atoms): 38 to 39 s each on one H100.", "HSE06 saddle search and single point, in our DFT code (155 atoms): 29 s on one H100.", "r²SCAN relaxation and single point, in our DFT code (155 atoms): 771 s on 8 vCPUs (Intel Xeon).", "HSE06 relaxation and single point, in our DFT code (155 atoms): 29 s on one H100.", "the whole cell's rough r²SCAN force constants, by finite differences, in our DFT code, 2 runs (155 atoms): 195 to 225 s each on one H100."]}